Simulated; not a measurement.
{"material": "F-43m GaAs(110) on Pbca PdSe₂(001)", "family": "junctions of semiconductors and insulators", "design": {"substrate": "PdSe2", "film": "GaAs", "fit": 1}, "method": "One abrupt interface between two stoichiometric slabs in vacuum, at 0 K, with the film strained to the substrate. Indices are on the axes of each space group's standard setting. Each crystal was relaxed beforehand in r²SCAN+rVV10 in VASP. The learned potential PET-MAD ranked its faces and endings, and with D3 chose the arrangement, and but for magnetic metals and some other magnets set the film's thinning and inner displacements and each slab's far face, which DFT holds as they are. r²SCAN+rVV10 in our DFT code (PAW, 480 eV, dipole correction) relaxed up to 6 Å on each side of the interface, and the same atoms of each slab alone, for up to three pairs of endings. The values are those of the pair with the highest work of separation less the cost of its two cuts, which is the potential's less what the bare slabs gain in DFT. Band edges are those of the unstrained bulk crystals in HSE06, plus any spin–orbit shift, lined up by the atoms' potentials in each slab's middle, and followed to the interface along any field there. The spin–orbit shifts of PdSe₂ are HSE06's own, on that build. They're how far the whole zone's edges move, against the mean potential, when the coupling is turned on. The spin–orbit shifts of GaAs are from r²SCAN in VASP.", "check_against_measurements": {"summary": "The valence offsets were compared with published measurements on 103 pairs, whatever face was measured, and the conduction offsets on 40, many of them derived from measured gaps. They were 0.91 and 0.93 eV off (root mean square). Half of the valence offsets were within 0.38 eV, but 19 missed by over 1 eV, and the worst by 3.9 eV. Sorted afterwards, those with a face that is said to be made neutral by a partly filled plane, or with a warning of a field, did no better than predicting no change, and those with a gap of over 6 eV were about 1.2 eV off. The work and the dipole are unchecked. About a fifth of the library was added after this comparison: most of its magnets, ordered alloys and semimetals, every crystal of over 24 atoms, and those with Pr, Nd or a noble gas.", "properties": {"valence offset": {"bar": "missed, with a mean error in a change of 0.92 eV, against a bar of 0.35 and 1.76 for predicting no change", "least_change_taken_as_resolved": "0.95 eV"}, "conduction offset": {"bar": "missed, with a mean error in a change of 0.70 eV, against a bar of 0.35 and 1.42 for predicting no change", "least_change_taken_as_resolved": "0.95 eV"}}}, "known_limit": "Our DFT code often warns that a k-mesh, which is shifted off Γ, lacks the crystal's symmetry. For 107 bulk crystals with that warning, the HSE06 gaps were within 0.1 eV of VASP's. Its effect on the slabs is untested.", "warnings": ["Nothing tests how far the two crystals would react in time, or whether this interface could be grown. Other faces, endings or oxygen contents can give very different values."], "caution": "Some of these results are doubtful; see the notes after them.", "substrate": {"formula": "PdSe2", "space_group": "Pbca", "lattice_lengths_A": [5.777, 5.901, 7.745], "face": "(001)", "cells_in_the_ending": 1, "outer_planes_before_relaxing": "Se₂, Pd₂ at 0.7 Å, Se₂ at 1.4 Å", "on_the_relaxed_bare_face": "each element's outermost atom lies at a depth of 0.0 Å for Se and 0.8 Å for Pd", "hse06_gap_eV": 0.6, "r2scan_rvv10_gap_without_spin_orbit_coupling_eV": 0.07, "spin_orbit_coupling_included": true, "bare_ionisation_energy_eV": 5.09, "bare_electron_affinity_eV": 4.49}, "film": {"formula": "GaAs", "space_group": "F-43m", "lattice_lengths_A": [5.65, 5.65, 5.65], "face": "(110)", "cells_in_the_ending": 1, "outer_planes_before_relaxing": "GaAs, GaAs at 2.0 Å", "on_the_relaxed_bare_face": "each element's outermost atom lies at a depth of 0.0 Å for As and 0.7 Å for Ga", "note": "The lattice lengths are the unstrained crystal's, and the bare levels the strained film's.", "hse06_gap_eV": 1.31, "r2scan_rvv10_gap_without_spin_orbit_coupling_eV": 1.02, "spin_orbit_coupling_included": true, "bare_ionisation_energy_eV": 5.18, "bare_electron_affinity_eV": 3.87}, "fit": "3 cells of GaAs(110) on 2 of PdSe₂(001), with [001] along [100], in 68.2 Å² and 144 atoms; the film is strained by +2.2% and −1.5% in the plane and −0.4% along its normal", "values": {"valence_offset_eV": 0.12, "conduction_offset_eV": 0.83, "work_of_separation_J_per_m2": 0.37, "shortest_distance_across_A": 2.88, "interface_dipole_eV": 0.22, "alignment": "between types I and II, as the two valence edges are nearly level"}, "standard_errors": {}, "definitions": {"valence_offset_eV": "The film's valence edge less the substrate's.", "conduction_offset_eV": "The film's conduction edge less the substrate's.", "work_of_separation_J_per_m2": "The energy to part the interface into two relaxed slabs, with the film still strained.", "shortest_distance_across_A": "The shortest distance between an atom of the substrate and one of the film.", "interface_dipole_eV": "How far joining raises the film's levels against the substrate's, from where a common vacuum level puts them."}, "search": ["the learned potential PET-MAD, with D3's dispersion, relaxed 32 placings, and has a work of separation of 0.35 J/m² for this one", "PdSe₂ ends, before relaxing and in one cell of its face, in Se₂, Pd₂ at 0.7 Å, Se₂ at 1.4 Å", "GaAs ends, before relaxing and in one cell of its face, in GaAs, GaAs at 2.0 Å"], "other_endings": [], "bonding": "shortest distance across 2.88 Å (Ga–Se, the film's atom first); contacts within 1.17 times their covalent radii and 0.7 Å of both atoms' shortest: none", "structure": {"cell_A": [[5.777, 0.0, 0.0], [0.0, 11.802, 0.0], [0.0, 0.0, 60.48]], "symbols": "Se Se Pd Pd Se Se Se Se Pd Pd Se Se Se Se Pd Pd Se Se Se Se Pd Pd Se Se Se Se Pd Pd Se Se Se Se Pd Pd Se Se Se Se Pd Pd Se Se Se Se Pd Pd Se Se Se Se Pd Pd Se Se Se Se Pd Pd Se Se Se Se Pd Pd Se Se Se Se Pd Pd Se Se Ga As Ga As Ga As Ga As Ga As Ga As Ga As Ga As Ga As Ga As Ga As Ga As Ga As Ga As Ga As Ga As Ga As Ga As Ga As Ga As Ga As Ga As Ga As Ga As Ga As Ga As Ga As Ga As Ga As Ga As Ga As Ga As Ga As Ga As Ga As Ga As", "substrate_atoms": 72, "positions_from_the_learned_potential_A": [[5.14, 5.23, 7.72], [3.53, 2.28, 7.72], [2.92, 0.04, 8.5], [5.75, 2.99, 8.51], [0.64, 0.72, 9.16], [2.25, 3.67, 9.16], [3.53, 0.69, 11.53], [5.13, 3.64, 11.53], [0.0, 0.0, 12.24], [2.89, 2.95, 12.24], [2.24, 5.2, 12.96], [0.65, 2.25, 12.96], [5.13, 5.2, 15.39], [3.53, 2.25, 15.39], [2.89, 0.0, 16.11], [0.0, 2.95, 16.11], [0.65, 0.7, 16.83], [2.24, 3.65, 16.83], [3.53, 0.7, 19.26], [5.13, 3.65, 19.26], [0.0, 0.0, 19.98], [2.89, 2.95, 19.98], [2.24, 5.2, 20.7], [0.65, 2.25, 20.7], [5.13, 5.2, 23.13], [3.53, 2.25, 23.13], [2.89, 0.0, 23.85], [0.0, 2.95, 23.85], [0.64, 0.7, 24.55], [2.24, 3.65, 24.56], [3.5, 0.76, 26.85], [5.15, 3.73, 27.07], [5.77, 0.01, 27.44], [2.91, 2.98, 27.71], [2.23, 5.24, 28.46], [0.7, 2.18, 28.32], [5.14, 11.13, 7.72], [3.53, 8.18, 7.72], [2.92, 5.94, 8.5], [5.75, 8.89, 8.51], [0.64, 6.62, 9.16], [2.25, 9.57, 9.16], [3.53, 6.59, 11.53], [5.13, 9.54, 11.53], [0.0, 5.9, 12.24], [2.89, 8.85, 12.24], [2.24, 11.1, 12.96], [0.65, 8.15, 12.96], [5.13, 11.1, 15.39], [3.53, 8.15, 15.39], [2.89, 5.9, 16.11], [0.0, 8.85, 16.11], [0.65, 6.6, 16.83], [2.24, 9.55, 16.83], [3.53, 6.6, 19.26], [5.13, 9.55, 19.26], [0.0, 5.9, 19.98], [2.89, 8.85, 19.98], [2.24, 11.1, 20.7], [0.65, 8.15, 20.7], [5.13, 11.1, 23.13], [3.53, 8.15, 23.13], [2.89, 5.9, 23.85], [0.0, 8.85, 23.85], [0.64, 6.59, 24.57], [2.25, 9.54, 24.56], [3.51, 6.6, 26.98], [5.15, 9.52, 26.89], [5.77, 5.96, 27.84], [2.89, 8.9, 27.62], [2.2, 11.15, 28.26], [0.7, 8.27, 28.44], [2.43, 3.49, 52.08], [1.21, 1.52, 52.76], [5.74, 1.53, 50.63], [4.28, 3.49, 50.53], [2.82, 3.5, 48.54], [1.36, 1.53, 48.57], [5.72, 1.53, 46.57], [4.27, 3.5, 46.57], [2.83, 3.5, 44.58], [1.38, 1.53, 44.58], [5.72, 1.53, 42.59], [4.27, 3.5, 42.59], [2.83, 3.5, 40.6], [1.38, 1.53, 40.6], [5.72, 1.53, 38.62], [4.27, 3.5, 38.62], [2.83, 3.5, 36.63], [1.38, 1.53, 36.63], [5.74, 1.51, 34.62], [4.27, 3.49, 34.66], [2.83, 3.52, 32.66], [1.46, 1.52, 32.65], [5.54, 1.61, 30.92], [4.05, 3.47, 30.56], [2.43, 7.42, 52.08], [1.21, 5.46, 52.76], [5.74, 5.46, 50.63], [4.28, 7.43, 50.53], [2.82, 7.43, 48.54], [1.36, 5.46, 48.57], [5.72, 5.46, 46.57], [4.27, 7.43, 46.57], [2.83, 7.43, 44.58], [1.38, 5.47, 44.58], [5.72, 5.46, 42.59], [4.27, 7.43, 42.59], [2.83, 7.43, 40.6], [1.38, 5.47, 40.6], [5.72, 5.46, 38.62], [4.27, 7.43, 38.62], [2.83, 7.43, 36.63], [1.38, 5.47, 36.63], [5.71, 5.46, 34.65], [4.27, 7.44, 34.66], [2.83, 7.41, 32.68], [1.34, 5.47, 32.65], [5.3, 5.48, 31.0], [4.0, 7.45, 30.56], [2.43, 11.36, 52.08], [1.21, 9.39, 52.76], [5.74, 9.4, 50.63], [4.28, 11.36, 50.53], [2.82, 11.37, 48.54], [1.36, 9.4, 48.57], [5.72, 9.4, 46.57], [4.27, 11.37, 46.57], [2.83, 11.37, 44.58], [1.38, 9.4, 44.58], [5.72, 9.4, 42.59], [4.27, 11.37, 42.59], [2.83, 11.37, 40.6], [1.38, 9.4, 40.6], [5.72, 9.4, 38.62], [4.27, 11.37, 38.62], [2.83, 11.37, 36.63], [1.38, 9.4, 36.63], [5.73, 9.42, 34.63], [4.26, 11.37, 34.62], [2.94, 11.36, 32.52], [1.44, 9.41, 32.66], [5.52, 9.28, 30.94], [4.34, 11.35, 30.47]], "relaxed_positions_A": [[5.14, 5.23, 7.72], [3.53, 2.28, 7.72], [2.92, 0.04, 8.5], [5.75, 2.99, 8.51], [0.64, 0.72, 9.16], [2.25, 3.67, 9.16], [3.53, 0.69, 11.53], [5.13, 3.64, 11.53], [0.0, 0.0, 12.24], [2.89, 2.95, 12.24], [2.24, 5.2, 12.96], [0.65, 2.25, 12.96], [5.13, 5.2, 15.39], [3.53, 2.25, 15.39], [2.89, 0.0, 16.11], [0.0, 2.95, 16.11], [0.65, 0.7, 16.83], [2.24, 3.65, 16.83], [3.53, 0.7, 19.26], [5.13, 3.65, 19.26], [0.0, 0.0, 19.98], [2.89, 2.95, 19.98], [2.24, 5.2, 20.7], [0.65, 2.25, 20.7], [5.13, 5.2, 23.13], [3.53, 2.25, 23.13], [2.89, 0.0, 23.85], [0.0, 2.95, 23.85], [0.65, 0.7, 24.57], [2.24, 3.65, 24.57], [3.49, 0.77, 26.87], [5.17, 3.73, 27.06], [5.77, 0.01, 27.43], [2.94, 2.98, 27.78], [2.24, 5.25, 28.49], [0.71, 2.18, 28.33], [5.14, 11.13, 7.72], [3.53, 8.18, 7.72], [2.92, 5.94, 8.5], [5.75, 8.89, 8.51], [0.64, 6.62, 9.16], [2.25, 9.57, 9.16], [3.53, 6.59, 11.53], [5.13, 9.54, 11.53], [0.0, 5.9, 12.24], [2.89, 8.85, 12.24], [2.24, 11.1, 12.96], [0.65, 8.15, 12.96], [5.13, 11.1, 15.39], [3.53, 8.15, 15.39], [2.89, 5.9, 16.11], [0.0, 8.85, 16.11], [0.65, 6.6, 16.83], [2.24, 9.55, 16.83], [3.53, 6.6, 19.26], [5.13, 9.55, 19.26], [0.0, 5.9, 19.98], [2.89, 8.85, 19.98], [2.24, 11.1, 20.7], [0.65, 8.15, 20.7], [5.13, 11.1, 23.13], [3.53, 8.15, 23.13], [2.89, 5.9, 23.85], [0.0, 8.85, 23.85], [0.64, 6.6, 24.57], [2.24, 9.55, 24.57], [3.5, 6.6, 26.99], [5.16, 9.52, 26.87], [5.76, 5.95, 27.84], [2.91, 8.9, 27.62], [2.19, 11.14, 28.27], [0.7, 8.27, 28.43], [2.44, 3.49, 52.09], [1.22, 1.52, 52.77], [5.75, 1.52, 50.64], [4.29, 3.49, 50.54], [2.83, 3.49, 48.55], [1.37, 1.53, 48.58], [5.73, 1.53, 46.58], [4.28, 3.49, 46.58], [2.84, 3.49, 44.59], [1.39, 1.53, 44.59], [5.73, 1.53, 42.6], [4.28, 3.49, 42.6], [2.84, 3.49, 40.61], [1.39, 1.53, 40.61], [5.73, 1.53, 38.62], [4.28, 3.49, 38.62], [2.84, 3.49, 36.63], [1.39, 1.53, 36.63], [5.74, 1.51, 34.64], [4.28, 3.49, 34.66], [2.83, 3.52, 32.68], [1.46, 1.51, 32.67], [5.52, 1.6, 30.98], [4.06, 3.46, 30.58], [2.44, 7.42, 52.09], [1.22, 5.45, 52.77], [5.75, 5.46, 50.64], [4.29, 7.42, 50.54], [2.83, 7.43, 48.55], [1.37, 5.46, 48.58], [5.73, 5.46, 46.58], [4.28, 7.43, 46.58], [2.84, 7.43, 44.59], [1.39, 5.46, 44.59], [5.73, 5.46, 42.6], [4.28, 7.43, 42.6], [2.84, 7.43, 40.61], [1.39, 5.46, 40.61], [5.73, 5.46, 38.62], [4.28, 7.43, 38.62], [2.84, 7.43, 36.63], [1.39, 5.46, 36.63], [5.71, 5.46, 34.67], [4.28, 7.43, 34.66], [2.83, 7.4, 32.69], [1.34, 5.46, 32.65], [5.3, 5.49, 31.0], [3.99, 7.46, 30.57], [2.44, 11.35, 52.09], [1.22, 9.39, 52.77], [5.75, 9.39, 50.64], [4.29, 11.36, 50.54], [2.83, 11.36, 48.55], [1.37, 9.39, 48.58], [5.73, 9.39, 46.58], [4.28, 11.36, 46.58], [2.84, 11.36, 44.59], [1.39, 9.4, 44.59], [5.73, 9.39, 42.6], [4.28, 11.36, 42.6], [2.84, 11.36, 40.61], [1.39, 9.4, 40.61], [5.73, 9.39, 38.62], [4.28, 11.36, 38.62], [2.84, 11.36, 36.63], [1.39, 9.4, 36.63], [5.73, 9.41, 34.65], [4.26, 11.36, 34.62], [2.95, 11.35, 32.53], [1.44, 9.4, 32.68], [5.49, 9.29, 31.0], [4.34, 11.35, 30.48]], "largest_force_eV_per_A": 0.062}, "notes_on_the_results": {"warnings": ["The comparison with measurements had no search of the whole zone, and took every spin–orbit shift from r²SCAN, so it doesn't test how the edges of PdSe₂ are found here."]}, "run_times": ["structure search with the learned potential PET-MAD and D3 (144 atoms): 201 s on 16 vCPUs (Intel Xeon).", "r²SCAN+rVV10 potentials and edges of a bulk crystal in our DFT code, 2 runs (2 to 12 atoms): 7 to 9 s each on 16 vCPUs (AMD EPYC, Intel Xeon).", "HSE06 band edges of a bulk crystal in our DFT code, 2 runs (2 to 12 atoms): 11 to 19 s each on 16 vCPUs (AMD EPYC, Intel Xeon).", "r²SCAN+rVV10 relaxation of a slab in our DFT code, 3 runs (72 to 144 atoms): 63 to 961 s each on 16 vCPUs (AMD EPYC, Intel Xeon).", "r²SCAN+rVV10 single point of a slab in our DFT code, 3 runs (72 to 144 atoms): 77 to 670 s each on 16 vCPUs (AMD EPYC, Intel Xeon).", "HSE06 band edges of PdSe₂, at listed points and over the zone, in our DFT code (12 atoms): 21 s on 16 vCPUs (AMD EPYC).", "HSE06 band edges of PdSe₂ over the zone, without and with spin–orbit coupling, each started from r²SCAN, in our DFT code (12 atoms): 339 s on 16 vCPUs (Intel Xeon).", "HSE06 band edges of GaAs, at listed points and over the zone, in our DFT code (2 atoms): 12 s on 16 vCPUs (AMD EPYC)."]}